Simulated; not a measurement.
{"formula": "ScNb3Se6", "space_group": "P6_3/mcm", "property": "band gap", "method": {"name": "HSE06, without phonons or spin–orbit coupling, but for the values that name the coupling", "program": "dft", "known_error": "In our tests on 27 semiconductors to which it gave under 1 eV, HSE06 missed the measured gap by 0.2 eV on average."}, "structure": {"cell": {"a": 6.058, "c": 13.513}, "sites": [["Sc", "2b", 0, 0, 0], ["Nb", "2a", 0, 0, 0.25], ["Nb", "4c", "1/3", "2/3", 0.25], ["Se", "12k", 0.338, 0, 0.1267]], "relaxed_in": "r²SCAN", "starting_structure": "a guess, made by putting other elements into another crystal's structure, and relaxing or resizing it with learned potentials"}, "values": {"band_gap_eV": 0.45, "gap_type": "indirect", "valence_top_at": "Γ", "conduction_bottom_at": "M", "least_direct_gap_eV": 1.02, "least_direct_gap_at": "Γ", "band_gap_with_spin_orbit_eV": 0.44}, "ground_state": {"method": "r²SCAN", "program": "dft", "energy_above_hull_meV_per_atom": 0, "band_gap_eV": 0.16, "magnetic_order": "none"}, "notes_on_the_results": {"notes": ["The gap with spin–orbit coupling is HSE06's, less the 0.01 eV that the coupling takes from the gap in r²SCAN on this structure."]}, "run_times": {"this_property": ["HSE06 single point with band energies (20 atoms, 50 k-points, bands at 3 k-points): 47 s on 16 vCPUs (AMD EPYC).", "HSE06 single point (20 atoms, 50 k-points): 81 s on 16 vCPUs (Intel Xeon).", "r²SCAN+SOC single point with band energies (20 atoms, 50 k-points, with a search for the band edges over many further k-points): 23 s on 16 vCPUs (AMD EPYC).", "Together these used 40 vCPU-minutes.", "Of these, the runs added for a study of the band edges with spin–orbit coupling (methods run: r²SCAN+SOC) used 6.1 vCPU-minutes.", "A calculation may also rest on runs that weren't added for it."]}}